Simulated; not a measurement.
{"formula": "Li3Ge3P7", "space_group": "P2_1/m", "property": "effective masses", "method": {"name": "r²SCAN without spin–orbit coupling or phonons, as the bare bands' conductivity masses, averaged over each edge's carriers at 300 K", "program": "The DFT code and BoltzTraP2 26.3.1", "known_error": "In our tests against HSE06 with spin–orbit coupling, r²SCAN's mean masses were 8% off for the electrons of 12 semiconductors and 13% off for the holes of nine, which were mostly too light."}, "notes": ["A carrier's mass is the harmonic mean over directions.", "The distance to the next band is the least at one k-point, among the states within 0.1 eV of the edge.", "Coordinates of k are in the reciprocal axes of the conventional cell."], "values": {"electron_mass_mₑ": 0.38, "electron_masses_by_direction_mₑ": {"at 4° from a": 0.22, "along b": 0.47, "at 4° from the normal to the ab plane": 0.84}, "electron_density_of_states_mass_mₑ": 0.41, "effective_density_of_conduction_states_at_300_K_per_cm3": 6.7e+18, "conduction_bottom_at": "zone-boundary point k = (0.5, 0, −0.5)", "distance_to_the_next_conduction_band_eV": 0.27, "hole_mass_mₑ": 0.48, "hole_masses_by_direction_mₑ": {"along b": 0.2, "at 4° from [10−1]": 1.1, "at 25° from [101]": 4.9}, "hole_density_of_states_mass_mₑ": 0.87, "effective_density_of_valence_states_at_300_K_per_cm3": 2e+19, "valence_top_at": "zone-boundary point k = (0, 0, 0.5)", "distance_to_the_next_valence_band_eV": 0.1}, "structure": {"cell": {"a": 6.51, "b": 7.405, "c": 10.884, "beta": 102.95}, "sites": [["Li", "2e", 0.1141, 0.25, 0.4767], ["Li", "2e", 0.6647, 0.25, 0.5657], ["Li", "2e", 0.7822, 0.25, 0.8428], ["Ge", "2e", 0.2457, 0.25, 0.2341], ["Ge", "4f", 0.2395, 0.0004, 0.7592], ["P", "2e", 0.1865, 0.25, 0.0132], ["P", "2e", 0.383, 0.25, 0.6839], ["P", "2e", 0.6118, 0.25, 0.3247], ["P", "4f", 0.1194, 0.505, 0.3112], ["P", "4f", 0.3259, 0.5131, 0.9819]], "relaxed_in": "r²SCAN", "starting_structure": "a guess, made by putting other elements into another crystal's structure, and relaxing or resizing it with learned potentials"}, "ground_state": {"method": "r²SCAN", "program": "dft", "energy_above_hull_meV_per_atom": 6, "magnetic_order": "none"}, "notes_on_the_results": {"notes": ["The remaining notes are on the crystal's structure and ground state.", "At its size, the gap in r²SCAN is typically 20 to 40% too narrow, by our tests, and can be under half the real one."]}, "run_times": {"this_property": ["r²SCAN single point with band energies, 6 runs (26 atoms, 60 k-points): from 15 s (bands at 38 k-points) to 60 s (bands at 320 k-points) on 16 vCPUs (Intel Xeon), summing to 4.6 min.", "BoltzTraP2, band interpolation and Boltzmann transport (26 atoms, 7 bands, 690 irreducible k-points): 19 s on 4 vCPUs (AMD EPYC).", "Together these used 75 vCPU-minutes."]}}